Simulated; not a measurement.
{"reaction": "CH3CH2OH + Si(O)(OSiH3)3 → CH3CHOH + Si(OH)(OSiH3)3", "site": "Si(O)(OSiH3)3 stands for a non-bridging oxygen, which is an Si–O radical. The surface is silica.", "what": "Abstraction. It breaks C–H, and makes O–H.", "about": "In area-selective deposition, unwanted growth often starts at a few sites or flaws of the surface that should stay bare. This is one first reaction at such a site, of a precursor, a fragment of one, an inhibitor, a co-reactant or a by-product. The second reactant is a small molecule that stands for one site of a surface, and its other groups only cap the bonds that would go on into the solid. It's free in the gas, so it lacks the solid's stiffness, crowding and neighbouring sites, and a cap that bends round and binds can set a value or a trend. Each molecule is taken as a monomer, though some dimerise, as many of Al's do. The entropies and rates are those of two free molecules, so they don't give a chance of sticking to a surface. The reaction was listed by rule, so the same pair may react faster in another way, and its molecules may never have been made. A complex may be held by a cap, and needn't be the lowest. Formulas show which atoms were joined at the start, and no multiple bonds.", "method": {"program": "PySCF 2.15.1, in Gaussian basis sets with density fitting. Elements beyond Kr have scalar-relativistic core potentials, and lighter ones no relativity.", "search": "The learned potential OrbMol-v2 searched each molecule's shapes, conformers and spins. It sought the path from random guesses with the bonds half made, and by drawing the free molecules together, and followed each saddle down on both sides. Isomers of one complex are taken to interconvert freely.", "structures": "The lowest few forms of each molecule and the lowest path's saddles were relaxed in ωB97X-D3(BJ), in def2-TZVP with def2-SVP on C and H. So were that path's intermediates, and the reactants' complex and the deepest one where the potential binds them by over 34 kJ/mol, in one whole spin. That functional also gave the harmonic vibrations (by finite differences), the dipoles, the Mayer bond orders and the Hirshfeld charges, whose free atoms are spherical, spin-restricted Hartree–Fock ones.", "energies": "Single points on those structures in def2-TZVPD, with no counterpoise correction. ωB97M-V is the main method, and each molecule has the spin that is lowest in it. Open shells are unrestricted, and so is a singlet saddle, pair's complex or molecule with a partly filled d shell, where ωB97X-D3(BJ) finds that lower. Those states were tested for stability only in that functional, from which the others start. The d⁰ molecules of Cr, Ru and Os were tested too, unless a doubt says otherwise, but are taken as open shells only where all four functionals prefer that by 8 kJ/mol or more, since exact exchange favours it. Other singlet molecules are restricted and untested. r²SCAN has no exact exchange, and usually puts barriers too low. Spin–orbit coupling is left out, but for the levels of free O, OH and halogen atoms, which are from separate first-order PBE0 runs in our DFT code.", "CCSD(T)": "On restricted Hartree–Fock orbitals with a frozen core, in def2-TZVPP, plus MP2's change on going to def2-QZVPP. It isn't extrapolated to a complete basis. Transition metals' outer s and p shells, and the d shells of Ga to Br and In to I, are correlated in these valence bases with no counterpoise correction, which overbinds their saddles and complexes (by up to 26 kJ/mol, or 39%, in a few tests in MP2).", "thermal_terms": "Ideal gases at 1 bar, of rigid rotors with unscaled harmonic vibrations, each in one conformer. The entropy of modes under about 100 cm⁻¹ is damped by Grimme's formula. All the methods share these terms.", "rates": "Transition-state theory from the free reactants over each saddle, with Eckart's tunnelling. That is in series with their meeting, as hard spheres 5 Å across, and with the products' parting, by detailed balance with such a meeting (or for a single product, with its falling apart at kT/h). They're forward rates, in the limit of high pressure, with any complex in a steady state. An error of 10 kJ/mol changes one eightfold at 300 °C. The shared entropies' error can be tenfold too, and isn't in the spread."}, "known_errors": ["Against measurements on small molecules, ωB97M-V missed three of our five marks. Its reaction enthalpies are off by 7 kJ/mol on average (8%) in 27 cases with no transition metal, which passed, and by 20 (24%) in 14 with one, which missed. Its 16 rates of abstraction are off threefold on average, which passed. Its 12 other rates are off twentyfold, and their changes between like cases by 106%, which missed. The worst are its only two of transition metals: Ti(NMe2)4 with NH3 is ten million times too slow, for no known reason, and Fe(CO)4 with H2, which changes spin, 20,000 times too fast. Its 20 activation energies are off by 7 kJ/mol (42%), which missed. In that order CCSD(T), which lacks that Ti case, is off by 6%, 16%, elevenfold, eightfold and 21%. Four more cases have no calculated rate. Nearly all the rates are of silanes and germanes, and none is of Mo, W, Ru, Rh or Ir, nor of an exchange between centres, a silylation, an addition to an oxo or a transfer of O.", "In 47 random cases with a rate, most of them small, a separate search from other random starts gave one over ten times higher in 1 (2%), by 300,000 times, and over ten times lower in 2.", "DFT refines only the potential's lowest saddle for a stage, unless that fails. ", "No site's model was checked against a measurement on a surface. So a small difference between two sites may be chance."], "molecules": {"CH3CH2OH": {"spin": "singlet", "reacting_bonds": ["C–H 1.11 Å, order 0.96"], "charges_e": ["C -0.01"], "dipole_D": 1.66, "symmetry_number": 1}, "Si(O)(OSiH3)3": {"spin": "doublet", "dipole_D": 1.33, "symmetry_number": 1}, "CH3CHOH": {"spin": "doublet", "dipole_D": 1.37, "symmetry_number": 1}, "Si(OH)(OSiH3)3": {"spin": "singlet", "reacting_bonds": ["O–H 0.96 Å, order 0.93"], "charges_e": ["O -0.31"], "dipole_D": 0.85, "symmetry_number": 1}}, "reaction_enthalpy_at_298_K_kJ_mol": {"ωB97M-V": -115.4, "PW6B95-D3(BJ)": -114.1, "PBE0-D3(BJ)": -117.5, "r²SCAN-D4": -118.9, "CCSD(T)": -119.3, "range": "5.2 kJ/mol, 4% of their mean size", "signs": "agree"}, "of_which_zero_point_kJ_mol": -5.9, "reaction_entropy_at_298_K_J_mol_K": 3.1, "ωB97M-V_reaction_free_energy_at_1_bar_kJ_mol": {"100 °C": -116.8, "200 °C": -117.9, "300 °C": -119.1, "400 °C": -120.6}, "paths": [{"whole_spin": "doublet", "tries": 88, "path": "The lowest found. A lower one may exist.", "stages": [{"no_barrier": "On the potential the free reactants can fall together into the products' complex with no barrier. ωB97X-D3(BJ) single points at 16 places on that approach, from +4 to -146 kJ/mol over those molecules in their lowest spins, show none over 4 kJ/mol, though one between two of them wouldn't show, and that functional and basis tend to bind more than ωB97M-V does."}], "lowest_complexes_found": [{"what": "the products' complex", "enthalpy_over_the_free_reactants_at_298_K_kJ_mol": {"ωB97M-V": -148.4, "PW6B95-D3(BJ)": -146.8, "PBE0-D3(BJ)": -151.9, "r²SCAN-D4": -154.2, "range": "7.4 kJ/mol, 5% of their mean size", "signs": "agree"}, "entropy_at_298_K_J_mol_K": -180.4, "parting": ["C–H 2.17 Å, order 0.12"], "forming": ["O–H 0.97 Å, order 0.88"], "charge_on_the_first_reactants_atoms_e": 0.23, "spin_on_them": 0.96}, {"what": "the reactants' complex", "enthalpy_over_the_free_reactants_at_298_K_kJ_mol": {"ωB97M-V": -37.7, "PW6B95-D3(BJ)": -39.5, "PBE0-D3(BJ)": -36.3, "r²SCAN-D4": -46.2, "range": "9.9 kJ/mol, 25% of their mean size", "signs": "agree"}, "entropy_at_298_K_J_mol_K": -187.2, "parting": ["C–H 1.10 Å, order 0.95"], "forming": ["O–H 2.84 Å, order 0.00"], "charge_on_the_first_reactants_atoms_e": 0.17, "spin_on_them": 0.1}]}], "rates": {"no_saddle": "The methods enter only by the reaction's free energy, so their agreement says nothing of the rate's error.", "°C": [100, 200, 300, 400], "log10_rate_constant_cm3_per_molecule_and_s": {"hard spheres": [-9.4, -9.4, -9.3, -9.3]}, "ωB97M-V_log10_chance_per_collision": [0.0, 0.0, 0.0, 0.0], "ωB97M-V_limited_at_300_°C_by": "the reactants' meeting, so this is only a ceiling, and the need to line up can make the real rate far lower"}, "run_times": ["search over shapes, conformers and spins, with the learned potential OrbMol-v2, 4 runs (8 to 18 atoms): 17 to 70 s each on 4 vCPUs (AMD EPYC, Intel Xeon).", "ωB97X-D3(BJ) relaxations and vibrations, and single points in four functionals, in PySCF, 2 runs (8 to 9 atoms): 112 to 154 s each on 4 vCPUs (Intel Xeon).", "ωB97X-D3(BJ) relaxations and vibrations, and single points in four functionals, in PySCF, 2 runs (17 to 18 atoms): 841 to 2,027 s each on 16 vCPUs (AMD EPYC, Intel Xeon).", "search for a reaction's path, with the learned potential OrbMol-v2 (26 atoms): 601 s on 16 vCPUs (AMD EPYC).", "ωB97X-D3(BJ) single points along a path, in PySCF (26 atoms): 1,928 s on 16 vCPUs (AMD EPYC).", "ωB97X-D3(BJ) relaxation of a complex, its vibrations, and single points in four functionals, in PySCF, 2 runs (26 atoms): 4,653 to 5,218 s each on 16 vCPUs (AMD EPYC).", "CCSD(T) in a triple-zeta basis, and MP2 in that and a quadruple-zeta one, in PySCF (9 atoms): 73 s on 4 vCPUs (Intel Xeon).", "CCSD(T) in a triple-zeta basis, and MP2 in that and a quadruple-zeta one, in PySCF, 2 runs (17 to 18 atoms): 2,773 to 15,304 s each on 32 vCPUs (AMD EPYC, Intel Xeon).", "CCSD(T) in a triple-zeta basis, and MP2 in that and a quadruple-zeta one, in PySCF (8 atoms): 283 s on 8 vCPUs (AMD EPYC)."]}